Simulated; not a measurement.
{"material": "Pm-3m NiAl(110) on C2/m Sb₂AsS₂(20-1)", "family": "metals on semiconductors and insulators", "design": {"substrate": "Sb2AsS2", "film": "NiAl", "fit": 1}, "method": "One abrupt interface between two stoichiometric slabs in vacuum, at 0 K, with the film strained to the substrate. Indices are on the axes of each space group's standard setting. Each crystal was relaxed beforehand in r²SCAN+rVV10 in VASP. The learned potential PET-MAD ranked its faces and endings, and with D3 chose the arrangement, and but for magnetic metals and some other magnets set the film's thinning and inner displacements and each slab's far face, which DFT holds as they are. r²SCAN+rVV10 in our DFT code (PAW, 480 eV, dipole correction) relaxed up to 6 Å on each side of the interface, and the same atoms of each slab alone, for up to three pairs of endings. The values are those of the pair with the highest work of separation less the cost of its two cuts, which is the potential's less what the bare slabs gain in DFT. Band edges are those of the unstrained bulk crystals in HSE06, plus any spin–orbit shift from r²SCAN in VASP, lined up by the atoms' potentials in each slab's middle, and followed to the interface along any field there.", "check_against_measurements": {"summary": "The barriers were compared with published measurements on 249 pairs, whatever face was measured and with a pair's two barriers related by its measured gap, and were 0.45 eV off for electrons and 0.53 for holes (root mean square), with the largest misses on wide gaps. Their differences between two substrates under one metal beat predicting none, though for electrons only narrowly without the gaps of over 5 eV, but those between two metals on one substrate didn't: they were 0.44 eV off against 0.38, though 70% of those measured at 0.2 eV or more had the right sign. The works were compared with those of 62 pairs, mostly from liquid drops on ceramics or glass and then raised by 28% (the median by which the solid metals' calculated surface energies exceed their liquids' measured surface tensions), and were 0.76 J/m² too high on average, most of all on nitrides, SiC and diamond, and their differences were worse than predicting none (1.04 against 0.54 J/m²). The dipole is unchecked. Where two metals' barriers were calculated to differ by 0.65 eV or more, the measured difference was typically a third of that, so a ranking of metals is the calculation's, and may not hold in real contacts. The 25 electron barriers that were calculated at 0.6 eV or less, with 1.5 eV or more for holes, were 0.5 eV too low on average. About a fifth of the library was added after this comparison: most of its magnets, ordered alloys and semimetals, every crystal of over 24 atoms, and those with Pr, Nd or a noble gas. Eleven electron barriers with those metals, seven of them Cr's, were then 0.77 eV off, or 0.43 without Cr on BN, which was 2.2 eV too low. Three more were stopped unfinished.", "properties": {"electron barrier": {"bar": "missed, with an error in a change of substrate of 0.63 eV, against a bar of 0.40 and 1.31 for predicting no change", "least_change_taken_as_resolved": "0.65 eV"}, "hole barrier": {"bar": "missed, with an error in a change of substrate of 0.80 eV, against a bar of 0.40 and 1.71 for predicting no change", "least_change_taken_as_resolved": "0.8 eV"}}, "failed": {"a barrier's change between two metals on one substrate": "an error of 0.44 eV, against a bar of 0.40 and 0.38 for predicting no change", "work of separation": "an error in a change of 1.04 J/m², against a bar of 0.45 and 0.54 for predicting no change"}}, "known_limit": "Against measurements of liquid metals on crystals with a gap, this method's works of separation did worse than predicting no change. They are those of ideal, clean faces, and can be many times the measured ones, above all on diamond, SiC and nitrides. Our DFT code often warns that a k-mesh, which is shifted off Γ, lacks the crystal's symmetry. For 107 bulk crystals with that warning, the HSE06 gaps were within 0.1 eV of VASP's. Its effect on the slabs is untested.", "warnings": ["Nothing tests how far the two crystals would react in time, or whether this interface could be grown. Other faces, endings or oxygen contents can give very different values."], "caution": "Some of these results are doubtful; see the notes after them.", "substrate": {"formula": "Sb2AsS2", "space_group": "C2/m", "lattice_lengths_A": [10.871, 3.943, 12.561], "face": "(20-1)", "cells_in_the_ending": 1, "outer_planes_before_relaxing": "Sb₂AsS, S at 0.5 Å, SbAsS₂ at 2.6 Å, Sb at 2.9 Å", "on_the_relaxed_bare_face": "each element's outermost atom lies at a depth of 0.0 Å for Sb, 0.2 Å for As and 0.2 Å for S", "hse06_gap_eV": 0.61, "r2scan_rvv10_gap_without_spin_orbit_coupling_eV": 0.35, "spin_orbit_coupling_included": true, "bare_ionisation_energy_eV": 4.53, "bare_electron_affinity_eV": 3.92}, "film": {"formula": "NiAl", "space_group": "Pm-3m", "lattice_lengths_A": [2.857, 2.857, 2.857], "face": "(110)", "cells_in_the_ending": 1, "outer_planes_before_relaxing": "NiAl, NiAl at 2.0 Å", "on_the_relaxed_bare_face": "each element's outermost atom lies at a depth of 0.0 Å for Al and 0.2 Å for Ni", "note": "The lattice lengths are the unstrained crystal's, and the bare levels the strained film's.", "bare_work_function_eV": 4.9}, "fit": "8 cells of NiAl(110) on 2 of Sb₂AsS₂(20-1), with [1-10] along [010], in 90.2 Å² and 196 atoms; the film is strained by +0.1% and −2.4% in the plane and +0.3% along its normal", "values": {"electron_barrier_eV": 0.52, "hole_barrier_eV": 0.09, "work_of_separation_J_per_m2": 0.79, "shortest_distance_across_A": 2.38, "interface_dipole_eV": 0.46}, "standard_errors": {"electron_barrier_eV": 0.2, "hole_barrier_eV": 0.2, "interface_dipole_eV": 0.2}, "definitions": {"electron_barrier_eV": "The substrate's conduction edge less the Fermi level.", "hole_barrier_eV": "The Fermi level less the substrate's valence edge.", "work_of_separation_J_per_m2": "The energy to part the interface into two relaxed slabs, with the film still strained.", "shortest_distance_across_A": "The shortest distance between an atom of the substrate and one of the film.", "interface_dipole_eV": "How far joining raises the film's levels against the substrate's, from where a common vacuum level puts them.", "standard_errors": "Rough allowances for tied endings, a field in a slab, charge in r²SCAN's bands or a semimetal's gap on the k-mesh. They aren't statistical, and leave out the method's own error."}, "search": ["the learned potential PET-MAD, with D3's dispersion, relaxed 32 placings, and has a work of separation of 0.80 J/m² for this one", "Sb₂AsS₂ ends, before relaxing and in one cell of its face, in Sb₂AsS, S at 0.5 Å, SbAsS₂ at 2.6 Å, Sb at 2.9 Å", "NiAl ends, before relaxing and in one cell of its face, in NiAl, NiAl at 2.0 Å"], "other_endings": [], "bonding": "shortest distance across 2.38 Å (Ni–As, the film's atom first); contacts within 1.17 times their covalent radii and 0.7 Å of both atoms' shortest: Ni–As 1.1 per nm² at 2.38 Å, Ni–S 1.1 per nm² at 2.39 Å, Al–S 2.2 per nm² at 2.40–2.46 Å, Ni–Sb 4.4 per nm² at 2.60–3.03 Å, Al–As 1.1 per nm² at 2.81 Å, Al–Sb 4.4 per nm² at 2.96–3.01 Å", "structure": {"cell_A": [[3.943, 0.0, 0.0], [0.0, 22.874, 0.0], [0.0, 0.0, 50.4]], "symbols": "Sb S As Sb S S Sb As S Sb Sb S As Sb S S Sb As S Sb Sb S As Sb S S Sb As S Sb Sb S As Sb S S Sb As S Sb Sb S As Sb S S Sb As S Sb Sb S As Sb S S Sb As S Sb Sb S As Sb S S Sb As S Sb Sb S As Sb S S Sb As S Sb Sb S As Sb S S Sb As S Sb Sb S As Sb S S Sb As S Sb Ni Al Ni Al Ni Al Ni Al Ni Al Ni Al Ni Al Ni Al Ni Al Ni Al Ni Al Ni Al Ni Al Ni Al Ni Al Ni Al Ni Al Ni Al Ni Al Ni Al Ni Al Ni Al Ni Al Ni Al Ni Al Ni Al Ni Al Ni Al Ni Al Ni Al Ni Al Ni Al Ni Al Ni Al Ni Al Ni Al Ni Al Ni Al Ni Al Ni Al Ni Al Ni Al Ni Al Ni Al Ni Al Ni Al Ni Al Ni Al", "substrate_atoms": 100, "positions_from_the_learned_potential_A": [[1.97, 3.24, 6.53], [0.0, 0.34, 6.71], [3.94, 5.05, 6.73], [0.0, 9.79, 6.73], [1.97, 7.94, 6.97], [1.97, 2.51, 8.88], [3.94, 0.66, 9.12], [3.94, 5.41, 9.12], [0.0, 10.1, 9.15], [1.97, 7.23, 9.35], [0.0, 3.34, 11.9], [1.97, 0.44, 12.14], [1.97, 5.16, 12.15], [1.97, 9.87, 12.16], [3.94, 8.03, 12.42], [3.94, 2.62, 14.3], [1.97, 0.78, 14.56], [1.97, 5.49, 14.57], [1.97, 10.21, 14.58], [3.94, 7.31, 14.82], [1.97, 3.45, 17.34], [0.0, 0.55, 17.58], [3.94, 5.27, 17.59], [3.94, 9.98, 17.6], [1.97, 8.14, 17.86], [1.97, 2.74, 19.74], [3.94, 0.89, 20.0], [3.94, 5.6, 20.0], [3.94, 10.32, 20.02], [1.97, 7.43, 20.26], [0.0, 3.56, 22.77], [1.97, 0.66, 23.01], [1.97, 5.38, 23.02], [1.97, 10.1, 23.03], [3.94, 8.25, 23.29], [3.94, 2.85, 25.17], [1.97, 1.0, 25.43], [1.97, 5.72, 25.44], [1.97, 10.43, 25.45], [3.94, 7.54, 25.69], [2.21, 3.54, 29.18], [0.01, 0.5, 28.62], [0.23, 5.3, 29.21], [0.02, 10.12, 28.22], [2.03, 8.34, 28.55], [2.36, 2.67, 31.77], [3.85, 0.14, 31.15], [0.12, 6.41, 31.55], [0.04, 10.56, 30.72], [2.22, 8.37, 31.22], [3.94, 14.67, 6.53], [1.97, 11.78, 6.71], [1.97, 16.48, 6.73], [1.97, 21.23, 6.73], [0.0, 19.38, 6.97], [0.0, 13.94, 8.88], [1.97, 12.09, 9.12], [1.97, 16.85, 9.12], [1.98, 21.53, 9.15], [3.94, 18.67, 9.35], [1.97, 14.77, 11.9], [0.0, 11.88, 12.14], [3.94, 16.59, 12.15], [3.94, 21.31, 12.16], [1.97, 19.46, 12.42], [1.97, 14.06, 14.3], [3.94, 12.22, 14.56], [3.94, 16.93, 14.57], [3.94, 21.65, 14.58], [1.97, 18.75, 14.82], [0.0, 14.88, 17.34], [1.97, 11.99, 17.58], [1.97, 16.71, 17.59], [1.97, 21.42, 17.6], [3.94, 19.57, 17.86], [3.94, 14.17, 19.74], [1.97, 12.33, 20.0], [1.97, 17.04, 20.0], [1.97, 21.76, 20.02], [3.94, 18.86, 20.26], [1.97, 15.0, 22.77], [0.0, 12.1, 23.01], [3.94, 16.82, 23.02], [3.94, 21.53, 23.03], [1.97, 19.69, 23.29], [1.97, 14.29, 25.17], [3.94, 12.44, 25.43], [3.94, 17.15, 25.44], [3.94, 21.87, 25.45], [1.97, 18.98, 25.69], [3.91, 15.08, 28.14], [2.01, 12.2, 28.28], [1.93, 16.87, 28.49], [1.73, 21.33, 28.21], [3.87, 19.61, 28.53], [0.0, 14.35, 30.61], [2.11, 12.52, 30.72], [1.89, 16.84, 30.99], [1.91, 21.38, 30.82], [3.83, 18.66, 31.42], [1.69, 22.67, 43.7], [3.66, 1.23, 43.87], [3.66, 22.67, 41.73], [1.69, 1.22, 41.78], [1.69, 22.67, 39.75], [3.66, 1.22, 39.75], [3.66, 22.68, 37.72], [1.69, 1.23, 37.71], [1.7, 22.65, 35.71], [3.65, 1.22, 35.7], [3.7, 22.63, 33.75], [1.69, 1.2, 33.67], [1.69, 2.65, 43.7], [3.66, 4.08, 43.87], [3.66, 2.65, 41.73], [1.69, 4.08, 41.78], [1.69, 2.65, 39.75], [3.66, 4.08, 39.75], [3.66, 2.65, 37.72], [1.68, 4.07, 37.72], [1.65, 2.66, 35.66], [3.64, 4.09, 35.7], [3.64, 2.68, 33.77], [1.67, 4.12, 33.59], [1.69, 5.51, 43.7], [3.66, 6.94, 43.87], [3.66, 5.51, 41.73], [1.69, 6.94, 41.78], [1.69, 5.51, 39.75], [3.66, 6.94, 39.75], [3.65, 5.5, 37.73], [1.68, 6.93, 37.75], [1.68, 5.5, 35.72], [3.65, 6.95, 35.75], [3.66, 5.56, 33.72], [1.67, 6.97, 33.8], [1.69, 8.37, 43.7], [3.66, 9.8, 43.87], [3.66, 8.37, 41.73], [1.69, 9.8, 41.78], [1.69, 8.37, 39.75], [3.66, 9.8, 39.75], [3.66, 8.37, 37.74], [1.68, 9.81, 37.75], [1.66, 8.4, 35.78], [3.64, 9.83, 35.73], [3.6, 8.4, 33.8], [1.66, 9.84, 33.73], [1.69, 11.23, 43.7], [3.66, 12.66, 43.87], [3.66, 11.23, 41.73], [1.69, 12.66, 41.78], [1.69, 11.23, 39.75], [3.66, 12.66, 39.75], [3.66, 11.25, 37.74], [1.69, 12.67, 37.75], [1.68, 11.26, 35.77], [3.66, 12.67, 35.69], [3.65, 11.24, 33.76], [1.69, 12.66, 33.65], [1.69, 14.09, 43.7], [3.66, 15.52, 43.87], [3.66, 14.09, 41.73], [1.69, 15.52, 41.78], [1.69, 14.09, 39.75], [3.66, 15.52, 39.75], [3.66, 14.09, 37.73], [1.69, 15.51, 37.74], [1.69, 14.09, 35.74], [3.67, 15.5, 35.69], [3.67, 14.09, 33.72], [1.7, 15.51, 33.61], [1.69, 16.95, 43.7], [3.66, 18.38, 43.87], [3.66, 16.95, 41.73], [1.69, 18.38, 41.78], [1.69, 16.95, 39.75], [3.66, 18.38, 39.75], [3.67, 16.94, 37.74], [1.7, 18.38, 37.74], [1.71, 16.92, 35.75], [3.68, 18.36, 35.75], [3.68, 16.96, 33.78], [1.72, 18.35, 33.78], [1.69, 19.81, 43.7], [3.66, 21.24, 43.87], [3.66, 19.81, 41.73], [1.69, 21.24, 41.78], [1.69, 19.81, 39.75], [3.66, 21.24, 39.75], [3.66, 19.81, 37.74], [1.69, 21.24, 37.74], [1.71, 19.81, 35.73], [3.68, 21.22, 35.71], [3.7, 19.76, 33.75], [1.73, 21.21, 33.58]], "relaxed_positions_A": [[1.97, 3.24, 6.53], [0.0, 0.34, 6.71], [3.94, 5.05, 6.73], [0.0, 9.79, 6.73], [1.97, 7.94, 6.97], [1.97, 2.51, 8.88], [3.94, 0.66, 9.12], [3.94, 5.41, 9.12], [0.0, 10.1, 9.15], [1.97, 7.23, 9.35], [0.0, 3.34, 11.9], [1.97, 0.44, 12.14], [1.97, 5.16, 12.15], [1.97, 9.87, 12.16], [3.94, 8.03, 12.42], [3.94, 2.62, 14.3], [1.97, 0.78, 14.56], [1.97, 5.49, 14.57], [1.97, 10.21, 14.58], [3.94, 7.31, 14.82], [1.97, 3.45, 17.34], [0.0, 0.55, 17.58], [3.94, 5.27, 17.59], [3.94, 9.98, 17.6], [1.97, 8.14, 17.86], [1.97, 2.74, 19.74], [3.94, 0.89, 20.0], [3.94, 5.6, 20.0], [3.94, 10.32, 20.02], [1.97, 7.43, 20.26], [0.0, 3.56, 22.77], [1.97, 0.66, 23.01], [1.97, 5.38, 23.02], [1.97, 10.1, 23.03], [3.94, 8.25, 23.29], [3.94, 2.85, 25.17], [1.97, 1.0, 25.43], [1.97, 5.72, 25.44], [1.97, 10.43, 25.45], [3.94, 7.54, 25.69], [2.19, 3.53, 29.1], [-0.02, 0.49, 28.64], [0.22, 5.29, 29.16], [-0.03, 10.2, 28.27], [2.03, 8.37, 28.62], [2.31, 2.65, 31.82], [3.81, 0.19, 31.15], [0.12, 6.38, 31.55], [0.03, 10.57, 30.77], [2.21, 8.31, 31.2], [3.94, 14.67, 6.53], [1.97, 11.78, 6.71], [1.97, 16.48, 6.73], [1.97, 21.23, 6.73], [0.0, 19.38, 6.97], [0.0, 13.94, 8.88], [1.97, 12.09, 9.12], [1.97, 16.85, 9.12], [1.98, 21.53, 9.15], [3.94, 18.67, 9.35], [1.97, 14.77, 11.9], [0.0, 11.88, 12.14], [3.94, 16.59, 12.15], [3.94, 21.31, 12.16], [1.97, 19.46, 12.42], [1.97, 14.06, 14.3], [3.94, 12.22, 14.56], [3.94, 16.93, 14.57], [3.94, 21.65, 14.58], [1.97, 18.75, 14.82], [0.0, 14.88, 17.34], [1.97, 11.99, 17.58], [1.97, 16.71, 17.59], [1.97, 21.42, 17.6], [3.94, 19.57, 17.86], [3.94, 14.17, 19.74], [1.97, 12.33, 20.0], [1.97, 17.04, 20.0], [1.97, 21.76, 20.02], [3.94, 18.86, 20.26], [1.97, 15.0, 22.77], [0.0, 12.1, 23.01], [3.94, 16.82, 23.02], [3.94, 21.53, 23.03], [1.97, 19.69, 23.29], [1.97, 14.29, 25.17], [3.94, 12.44, 25.43], [3.94, 17.15, 25.44], [3.94, 21.87, 25.45], [1.97, 18.98, 25.69], [3.9, 15.14, 28.14], [2.01, 12.19, 28.3], [1.92, 16.9, 28.56], [1.63, 21.34, 28.24], [3.83, 19.61, 28.55], [0.02, 14.36, 30.59], [2.11, 12.54, 30.74], [1.9, 16.88, 31.11], [1.86, 21.38, 30.87], [3.84, 18.74, 31.42], [1.69, 22.67, 43.77], [3.66, 1.22, 43.93], [3.66, 22.67, 41.79], [1.69, 1.22, 41.84], [1.69, 22.67, 39.82], [3.66, 1.22, 39.81], [3.66, 22.67, 37.76], [1.69, 1.23, 37.77], [1.7, 22.65, 35.74], [3.65, 1.23, 35.74], [3.7, 22.64, 33.81], [1.69, 1.2, 33.71], [1.69, 2.65, 43.77], [3.66, 4.08, 43.93], [3.66, 2.65, 41.79], [1.69, 4.08, 41.84], [1.69, 2.65, 39.82], [3.66, 4.08, 39.81], [3.66, 2.65, 37.76], [1.68, 4.07, 37.77], [1.66, 2.67, 35.7], [3.64, 4.09, 35.73], [3.64, 2.67, 33.81], [1.67, 4.11, 33.63], [1.69, 5.51, 43.77], [3.66, 6.94, 43.93], [3.66, 5.51, 41.79], [1.69, 6.94, 41.84], [1.69, 5.51, 39.82], [3.66, 6.94, 39.81], [3.65, 5.49, 37.78], [1.68, 6.93, 37.79], [1.68, 5.49, 35.74], [3.65, 6.93, 35.8], [3.67, 5.57, 33.75], [1.67, 6.96, 33.81], [1.69, 8.37, 43.77], [3.66, 9.8, 43.93], [3.66, 8.37, 41.79], [1.69, 9.8, 41.84], [1.69, 8.37, 39.82], [3.66, 9.8, 39.81], [3.66, 8.37, 37.77], [1.69, 9.81, 37.8], [1.67, 8.39, 35.8], [3.65, 9.82, 35.78], [3.62, 8.38, 33.87], [1.67, 9.82, 33.72], [1.69, 11.23, 43.77], [3.66, 12.66, 43.93], [3.66, 11.23, 41.79], [1.69, 12.66, 41.84], [1.69, 11.23, 39.82], [3.66, 12.66, 39.81], [3.66, 11.25, 37.77], [1.69, 12.67, 37.79], [1.69, 11.25, 35.78], [3.66, 12.67, 35.74], [3.66, 11.23, 33.83], [1.69, 12.66, 33.67], [1.69, 14.09, 43.77], [3.66, 15.52, 43.93], [3.66, 14.09, 41.79], [1.69, 15.52, 41.84], [1.69, 14.09, 39.82], [3.66, 15.52, 39.81], [3.66, 14.09, 37.76], [1.69, 15.52, 37.78], [1.7, 14.09, 35.76], [3.67, 15.5, 35.74], [3.68, 14.09, 33.8], [1.71, 15.51, 33.59], [1.69, 16.95, 43.77], [3.66, 18.38, 43.93], [3.66, 16.95, 41.79], [1.69, 18.38, 41.84], [1.69, 16.95, 39.82], [3.66, 18.38, 39.81], [3.67, 16.94, 37.77], [1.69, 18.38, 37.78], [1.71, 16.92, 35.75], [3.68, 18.37, 35.79], [3.69, 16.95, 33.84], [1.73, 18.35, 33.77], [1.69, 19.81, 43.77], [3.66, 21.24, 43.93], [3.66, 19.81, 41.79], [1.69, 21.24, 41.84], [1.69, 19.81, 39.82], [3.66, 21.24, 39.81], [3.66, 19.81, 37.78], [1.69, 21.24, 37.78], [1.71, 19.83, 35.72], [3.68, 21.23, 35.75], [3.71, 19.76, 33.8], [1.73, 21.22, 33.56]], "largest_force_eV_per_A": 0.036}, "notes_on_the_results": {"warnings": ["The Fermi level has reached r²SCAN's own valence band, whose carriers hold it back, so the barriers are less sure. The edges are read just behind the relaxed atoms.", "The joined cell has rearranged, moving an atom of S in Sb₂AsS₂ by 1.3 Å, and another search could end elsewhere."]}, "run_times": ["structure search with the learned potential PET-MAD and D3 (196 atoms): 366 s on 16 vCPUs (AMD EPYC).", "r²SCAN+rVV10 potentials and edges of a bulk crystal in our DFT code (10 atoms): 7 s on 16 vCPUs (AMD EPYC).", "HSE06 band edges of a bulk crystal in our DFT code (10 atoms): 13 s on 16 vCPUs (AMD EPYC).", "r²SCAN+rVV10 relaxation of a slab in our DFT code, 3 runs (96 to 196 atoms): 90 to 1,081 s each on 16 vCPUs (AMD EPYC, Intel Xeon).", "r²SCAN+rVV10 single point of a slab in our DFT code, 3 runs (96 to 196 atoms): 62 to 493 s each on 16 vCPUs (AMD EPYC)."]}